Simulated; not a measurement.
{"property": "cleavage", "host": "SiO2", "host_structure": "α-cristobalite", "plane": "(1 0 1)", "series": ["The cleavage of α-cristobalite SiO2", "The cleavage of α-cristobalite crystals on (1 0 1)"], "definition": "The work of separation is the energy to part the crystal at a cut, per unit area, and so is the sum of the two new faces' energies. The rigid one moves the two sides apart with no atom relaxed, and the traction is its slope with the opening. The cut is the one with the lowest relaxed work that was found in the plane's own cell, and the lowest work also counts any wider cell that was searched. Griffith's toughness is the stress intensity at which a sharp mode-I crack on this plane releases the lowest work, by anisotropic elasticity in plane strain. It is given as a range over the directions of the crack's front. It leaves out lattice trapping and plastic flow, so a ductile metal's real toughness is far higher. The z axis is the plane's normal, so a slab's upper face is (1 0 1).", "method": "r²SCAN in VASP 6.6.1 (a patched build), on 48 atoms that are 16.1 Å thick, in a cell of 4.97 × 8.50 Å, with about 12.5 Å of vacuum once they're apart. The learned potential PET-MAD ranked 21 cuts of the plane's own cell, and searched the lowest for other forms, in 186 relaxations from shakes and bursts of heat. It searched 3 doubled cells likewise, for reconstructions and stepped cuts, in 965 more. r²SCAN then relaxed the starts that are listed, and every value and structure here is DFT's. No atom was added or removed, and a reconstruction of a longer period would be missed. Forms in which N or O pairs as in a molecule were left out, where there was any other. Proposed forms in which a layer peels off were left out, since in a metastable crystal they begin another phase. So were clean faces on which the search's heat or hard shakes had put an atom on another element's site, or sunk one metal below another, which takes diffusion. The slab's middle, with 12 of its atoms, was held as in the crystal. The rest was relaxed on 6 k-points, and the energy is on 12 k-points, with Gaussian smearing of 0.07 eV and, where its faces differ, a dipole correction. A relaxation had that only if the slab has a gap and its two vacuum levels differ by over 1 eV. The closed cell has the same points in the plane, and its cut was opened by lengthening its third vector. All values are from plane waves to 600 eV and the PAW datasets Si and O_GW_new. Stresses were corrected for the basis's Pulay stress. Moments, parallel on each face, were tried on the atoms that lose bonds, in the rigid cut and in any low slab with a gap under 0.6 eV. A magnetic state is given if it's over 4 meV lower, so where moments are just setting in, a traction can be too high by a few per cent of the peak. PBEsol and r²SCAN+rVV10 repeated the key energies, and the traction at r²SCAN's peak, as single points on its structures, strained to their own lattices, but for r²SCAN+rVV10, which is on r²SCAN's. HSE06 repeated the relaxed work on the unstrained structures and 6 k-points, with r²SCAN's change to the finer mesh added. The other functionals had the starting moments of r²SCAN's magnetic states, and tried no others. Bader's charges are from critic2. Neighbours are listed out to 1.97 Å, or to 1.22 times the nearest one's distance if that is more, and gaps are those on the k-mesh. There is no spin–orbit coupling, zero-point motion or temperature.", "known_errors": "On the cases calculated so far, the main method missed its check against published measurements, most of them taken from abstracts or at second hand: Griffith's toughness was off by 31% (0.18 MPa√m) at the median of 37 measured planes of brittle crystals, and too low in 25, and the order was right in 92% of the pairs whose measurements differ by over 30%. The plane of lowest toughness was one that is seen to cleave most readily in 36 of 47 crystals. In a sample of planes, a finer k-mesh or a thicker slab moved the work by under 1%, but by 3% where a face reconstructs deeply. Single points in a second code, our DFT code, on the same structures gave most works within 2%, and all within about 4%. With dispersion a slab still attracts its images: twice the vacuum raised such functionals' works by up to 0.013 J/m², which is 3% of a layered crystal's. A harder search of the wider cells was then added wherever a wider form competes, except in metallic elements, but such a plane may have a still lower one. The traction is that of the cut of the lowest rigid work, and on the learned potential another cut's peak is over 10% lower in 4% of planes.", "doubts": ["Some of these results are doubtful; see the notes after them."], "rigid_work_of_separation_J_per_m2": {"r2SCAN": 4.69, "PBEsol": 4.45, "r2SCAN+rVV10": 4.85}, "relaxed_work_of_separation_J_per_m2": {"r2SCAN": 1.769, "PBEsol": 1.558, "r2SCAN+rVV10": 1.903, "HSE06": 1.697}, "agreement_on_the_lowest_work": "The methods span 0.345 J/m², or 20% of their mean size.", "peak_traction_GPa": {"r2SCAN": 38.1, "PBEsol": 35.3, "r2SCAN+rVV10": 38.6}, "agreement_on_the_traction": "The methods span 3.3 GPa, or 9% of their mean size.", "opening_at_the_peak_r2SCAN_ang": 0.45, "Griffith_toughness_r2SCAN_MPa_sqrt_m": [0.337, 0.387], "stiffness_along_the_normal_r2SCAN_GPa": 97, "cut": {"bonds_broken_in_the_cell": "2 Si–O of 1.61 Å", "outermost_atoms": "1 O on both faces", "gap_between_its_atomic_planes_ang": 0.43, "bonds_broken_per_nm2": 4.7, "rigid_work_per_broken_bond_r2SCAN_eV": 6.19}, "perfect_crystal_r2SCAN": {"space_group": "P4_12_12 (92)", "conventional_cell_to_which_the_indices_refer": {"a_ang": 4.97, "c_ang": 6.899}, "gap_eV": 6.36, "atoms": [{"element": "O", "neighbours_ang": "2 Si at 1.613", "bader_charge_e": -1.64}, {"element": "Si", "neighbours_ang": "4 O at 1.613", "bader_charge_e": 3.27}]}, "rigid_opening_r2SCAN": {"columns": ["opening_ang", "energy_J_per_m2", "traction_GPa", "gap_eV", "largest_moment_muB"], "rows": ["0 | 0.0 | 0.0 | 6.36 | –", "0.15 | 0.215 | 25.4 | 6.28 | –", "0.3 | 0.686 | 35.6 | 6.02 | –", "0.45 | 1.246 | 38.1 | 5.51 | –", "0.6 | 1.81 | 36.7 | 4.74 | –", "0.8 | 2.502 | 32.3 | 3.59 | –", "1.05 | 3.227 | 25.8 | 2.33 | –", "1.4 | 3.969 | 15.7 | 1.06 | 0.2", "1.9 | 4.427 | 4.92 | 0.48 | 0.45", "2.6 | 4.616 | 1.31 | 0.15 | 0.56", "3.6 | 4.679 | 0.21 | 0.04 | 0.59", "apart | 4.694 | – | 0.04 | 0.61"]}, "starts_on_the_coarser_mesh_r2SCAN": [{"start": "the rigid cut", "cut": {"bonds_broken_in_the_cell": "4 Si–O of 1.61 Å", "outermost_atoms": "1 Si + 1 O on the upper face and 1 O on the lower", "shape": "the sides interlock by 1.40 Å"}, "work_J_per_m2": 4.7, "ended": "with atoms on other sites"}, {"start": "the rigid cut", "work_J_per_m2": 3.45}, {"start": "the rigid cut", "cut": {"bonds_broken_in_the_cell": "4 Si–O of 1.61 Å", "outermost_atoms": "1 Si on both faces", "shape": "the sides interlock by 1.01 Å"}, "work_J_per_m2": 4.89}, {"start": "another start's end, with its atoms renumbered", "cut": {"bonds_broken_in_the_cell": "4 Si–O of 1.61 Å", "outermost_atoms": "1 Si + 1 O on the upper face and 1 O on the lower", "shape": "the sides interlock by 1.40 Å"}, "work_J_per_m2": 4.7}, {"start": "the potential's lowest", "work_J_per_m2": 1.77, "ended": "as the one given"}, {"start": "the potential's lowest", "cut": {"bonds_broken_in_the_cell": "4 Si–O of 1.61 Å", "outermost_atoms": "1 Si on both faces", "shape": "the sides interlock by 1.01 Å"}, "work_J_per_m2": 3.11}, {"start": "a shake of the best", "work_J_per_m2": 1.77}], "relaxed_slab_r2SCAN": {"slab_gap_eV": 6.1, "ionisation_energy_of_the_highest_filled_level_which_may_be_a_surface_state_eV": 8.48, "outermost_atoms_of_either_face": [{"element": "O", "depth_ang": 0.0, "moved_outwards_ang": -0.45, "moved_sideways_ang": 1.3, "neighbours_ang": "2 Si at 1.668", "bader_charge_e": -1.6}, {"element": "O", "depth_ang": 0.82, "moved_outwards_ang": -0.16, "moved_sideways_ang": 1.13, "neighbours_ang": "2 Si at 1.621", "bader_charge_e": -1.62}, {"element": "Si", "depth_ang": 1.05, "moved_outwards_ang": 0.01, "moved_sideways_ang": 1.37, "neighbours_ang": "2 O at 1.617, 2 O at 1.668", "bader_charge_e": 3.23}, {"element": "O", "depth_ang": 1.15, "moved_outwards_ang": 0.01, "moved_sideways_ang": 1.43, "neighbours_ang": "1 Si at 1.614, 1 Si at 1.627", "bader_charge_e": -1.63}, {"element": "O", "depth_ang": 1.16, "moved_outwards_ang": 0.47, "moved_sideways_ang": 1.23, "neighbours_ang": "2 Si at 1.615", "bader_charge_e": -1.62}], "structure": {"cell_ang": [[4.97, 0.0, 0.0], [0.0, 8.503, 0.0], [0.0, 0.0, 28.2]], "atoms_ang": ["O 0.112 -4.214 6.703", "Si -4.597 -3.180 7.985", "O -4.336 1.799 7.525", "Si -0.343 3.072 7.749", "O -2.477 -0.063 8.139", "O -1.850 2.502 7.854", "O -0.078 4.110 9.028", "O -5.607 -1.928 7.861", "Si -2.987 1.451 8.353", "O -3.129 -2.609 8.363", "Si -1.970 -1.502 8.670", "O -3.467 1.602 9.884", "O -1.472 -1.417 10.221", "Si -3.425 2.142 11.396", "O -3.747 3.712 11.429", "Si -1.546 6.682 11.796", "O -1.898 1.924 11.845", "O -3.076 6.231 11.976", "O -0.554 5.479 12.265", "O -4.416 1.299 12.364", "Si -3.993 4.983 12.370", "O -1.304 -0.538 12.764", "Si -0.977 1.042 12.801", "O -3.667 4.518 13.881", "O -1.181 1.560 14.315", "Si -3.462 5.036 15.395", "O -3.789 6.616 15.433", "Si -1.508 9.598 15.826", "O -1.931 4.778 15.832", "O -3.039 9.101 15.932", "O -0.591 8.350 16.220", "O -4.383 4.154 16.351", "Si -4.031 7.898 16.400", "O -1.262 2.366 16.768", "Si -0.940 3.936 16.800", "O -3.957 7.495 17.976", "O -0.982 4.476 18.312", "Si -4.455 7.579 19.526", "O -5.614 8.687 19.833", "Si -0.502 13.129 19.844", "O -3.122 8.006 20.335", "O -2.563 10.471 19.169", "O 0.636 12.079 20.343", "O -4.962 6.141 20.057", "Si -2.828 11.508 20.447", "O -1.851 4.279 20.671", "Si -2.111 9.257 20.212", "O -2.373 10.292 21.493"]}}, "notes_on_the_results": {"doubts": ["The clean slab's relaxation reaches its held middle, whose bonds changed by up to 1.2% and whose forces reach 1.0 eV/Å. So a thicker slab may give a lower work.", "Atoms over 2 Å below the clean slab's faces moved by up to 2.0 Å, which in a metastable crystal may begin another phase. Part of the gain would then be the crystal's, and grow with the slab's thickness.", "Even in the plane's own cell, the clean faces are a reconstruction that the search found, and which may need heat to form. Relaxed as they were cut, their work without spin is 1.68 J/m², or 95%, higher."]}, "run_times": ["r²SCAN relaxation of the crystal, in VASP (12 atoms): 330 s on 32 vCPUs (Intel Xeon).", "a search of cuts and their faces on the learned potential PET-MAD (48 atoms): 705 s on 16 vCPUs (Intel Xeon).", "r²SCAN relaxation of a slab, in VASP, 12 runs (48 atoms): 237 to 6,183 s each on 32 vCPUs (AMD EPYC, Intel Xeon).", "r²SCAN relaxation of a slab, from a shake, in VASP (48 atoms): 2,902 s on 32 vCPUs (Intel Xeon).", "r²SCAN single point of a slab, in VASP, 6 runs (48 atoms): 239 to 7,292 s each on 32 vCPUs (AMD EPYC, Intel Xeon).", "r²SCAN single point of the closed cell, in VASP, 2 runs (48 atoms): 82 to 152 s each on 32 vCPUs (AMD EPYC, Intel Xeon).", "r²SCAN single point of a partly opened cut, in VASP, 10 runs (48 atoms): 105 to 4,053 s each on 32 vCPUs (AMD EPYC, Intel Xeon).", "PBEsol relaxation of the crystal, in VASP (12 atoms): 84 s on 32 vCPUs (Intel Xeon).", "PBEsol single point of the closed cell, in VASP (48 atoms): 98 s on 32 vCPUs (AMD EPYC).", "PBEsol single point of a slab, in VASP, 2 runs (48 atoms): 239 to 2,201 s each on 32 vCPUs (AMD EPYC).", "PBEsol single point of a partly opened cut, in VASP (48 atoms): 164 s on 32 vCPUs (AMD EPYC).", "r²SCAN+rVV10 single point of the closed cell, in VASP (48 atoms): 142 s on 32 vCPUs (AMD EPYC).", "r²SCAN+rVV10 single point of a slab, in VASP, 2 runs (48 atoms): 411 to 8,155 s each on 32 vCPUs (AMD EPYC, Intel Xeon).", "r²SCAN+rVV10 single point of a partly opened cut, in VASP (48 atoms): 233 s on 32 vCPUs (AMD EPYC).", "HSE06 single point of the closed cell, in VASP (48 atoms): 2,143 s on 32 vCPUs (Intel Xeon).", "HSE06 single point of a slab, in VASP (48 atoms): 2,392 s on 32 vCPUs (Intel Xeon).", "a search of faces in a wider cell on the learned potential PET-MAD, 3 runs (96 atoms): 3,155 to 4,370 s each on 16 vCPUs (AMD EPYC).", "r²SCAN phonons and stiffness of the unstrained crystal, in VASP (24 atoms): 774 s on 32 vCPUs (AMD EPYC)."]}